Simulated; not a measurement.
{"series": "Reactions of Al(CH3CH(CH3)O)(CH3)2 in the gas: insertion at Al–CH3", "what_changes": "the other molecule", "about": "These values are gathered from the members' own records, and the series may have further members that aren't given here. A pair of members is compared in the methods that have both. The methods disagree on it if two put it in opposite orders, each by more than any stated margin, and it's otherwise too close to tell if one is within that margin. Signs are counted likewise. A percentage is null where the mean size is within the margin. Agreement between methods doesn't show that they're right.", "quantities": [{"quantity": "the reaction's enthalpy at 298 K, in kJ/mol", "methods_and_checks": ["Single points in def2-TZVPD in PySCF, on ωB97X-D3(BJ) structures (or in a few cases ωB97X-V's) that the learned potential OrbMol-v2 proposed, with harmonic thermal terms. Each is one reaction of free molecules in the gas, which was listed by rule, and the pair may react faster in another way. Against measurements on small molecules, ωB97M-V missed three of our five marks. Its reaction enthalpies are off by 7 kJ/mol on average (8%) in 27 cases with no transition metal, which passed, and by 20 (24%) in 14 with one, which missed. Its 16 rates of abstraction are off threefold on average, which passed. Its 12 other rates are off twentyfold, and their changes between like cases by 106%, which missed. The worst are its only two of transition metals: Ti(NMe2)4 with NH3 is ten million times too slow, for no known reason, and Fe(CO)4 with H2, which changes spin, 20,000 times too fast. Its 20 activation energies are off by 7 kJ/mol (42%), which missed. In that order CCSD(T), which lacks that Ti case, is off by 6%, 16%, elevenfold, eightfold and 21%. Four more cases have no calculated rate. Nearly all the rates are of silanes and germanes, and none is of Mo, W, Ru, Rh or Ir, nor of an exchange between centres, a silylation, an addition to an oxo or a transfer of O."], "members": [{"member": "Al(CH3CH(CH3)O)(CH3)2 + GeH2 → Al(CH3CH(CH3)O)(GeH2CH3)(CH3)", "note": "Its own record has doubts.", "ωB97M-V": -155.6, "PW6B95-D3(BJ)": -163.2, "PBE0-D3(BJ)": -180.3, "r²SCAN-D4": -180.7}, {"member": "Al(CH3CH(CH3)O)(CH3)2 + SiCl2 → Al(CH3CH(CH3)O)(SiCl2CH3)(CH3)", "note": "Its own record has doubts.", "ωB97M-V": -142.8, "PW6B95-D3(BJ)": -155.1, "PBE0-D3(BJ)": -172.0, "r²SCAN-D4": -167.7}, {"member": "Al(CH3CH(CH3)O)(CH3)2 + SiH2 → Al(CH3CH(CH3)O)(SiH2CH3)(CH3)", "note": "Its own record has doubts.", "ωB97M-V": -209.3, "PW6B95-D3(BJ)": -226.9, "PBE0-D3(BJ)": -241.1, "r²SCAN-D4": -241.4}, {"member": "Al(CH3CH(CH3)O)(CH3)2 + SiHCl → Al(CH3CH(CH3)O)(SiHClCH3)(CH3)", "note": "Its own record has doubts.", "ωB97M-V": -179.0, "PW6B95-D3(BJ)": -193.7, "PBE0-D3(BJ)": -209.0, "r²SCAN-D4": -207.0}], "agreement": {"margin": 4.0, "all methods": {"on_each_member's_sign": {"agree": 4, "disagree": 0}, "on_each_pair's_order": {"agree": 6, "disagree": 0}}, "PW6B95-D3(BJ) against ωB97M-V": {"on_each_member's_sign": {"agree": 4, "disagree": 0}, "on_each_pair's_order": {"agree": 6, "disagree": 0}, "mean_difference": -13.0, "mean_absolute_difference_as_percent_of_the_mean_size": 7.6, "mean_absolute_difference_in_changes_between_members_as_percent_of_their_mean_size": 14.5}, "PBE0-D3(BJ) against ωB97M-V": {"on_each_member's_sign": {"agree": 4, "disagree": 0}, "on_each_pair's_order": {"agree": 6, "disagree": 0}, "mean_difference": -28.9, "mean_absolute_difference_as_percent_of_the_mean_size": 16.8, "mean_absolute_difference_in_changes_between_members_as_percent_of_their_mean_size": 9.9}, "r²SCAN-D4 against ωB97M-V": {"on_each_member's_sign": {"agree": 4, "disagree": 0}, "on_each_pair's_order": {"agree": 6, "disagree": 0}, "mean_difference": -27.5, "mean_absolute_difference_as_percent_of_the_mean_size": 16.0, "mean_absolute_difference_in_changes_between_members_as_percent_of_their_mean_size": 11.0}}}]}